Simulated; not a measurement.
{"material": "Imma MgB₇(011) on C2/c Nb₂O₅(100)", "family": "junctions of semiconductors and insulators", "design": {"substrate": "Nb2O5", "film": "MgB7", "fit": 1}, "method": "One abrupt interface between two stoichiometric slabs in vacuum, at 0 K, with the film strained to the substrate. Indices are on the axes of each space group's standard setting. Each crystal was relaxed beforehand in r²SCAN+rVV10 in VASP. The learned potential PET-MAD ranked its faces and endings, and with D3 chose the arrangement, and but for magnetic metals and some other magnets set the film's thinning and inner displacements and each slab's far face, which DFT holds as they are. r²SCAN+rVV10 in our DFT code (PAW, 480 eV, dipole correction) relaxed up to 6 Å on each side of the interface, and the same atoms of each slab alone, for up to three pairs of endings. The values are those of the pair with the highest work of separation less the cost of its two cuts, which is the potential's less what the bare slabs gain in DFT. Band edges are those of the unstrained bulk crystals in HSE06, plus any spin–orbit shift from r²SCAN in VASP, lined up by the atoms' potentials in each slab's middle, and followed to the interface along any field there.", "check_against_measurements": {"summary": "The valence offsets were compared with published measurements on 103 pairs, whatever face was measured, and the conduction offsets on 40, many of them derived from measured gaps. They were 0.91 and 0.93 eV off (root mean square). Half of the valence offsets were within 0.38 eV, but 19 missed by over 1 eV, and the worst by 3.9 eV. Sorted afterwards, those with a face that is said to be made neutral by a partly filled plane, or with a warning of a field, did no better than predicting no change, and those with a gap of over 6 eV were about 1.2 eV off. The work and the dipole are unchecked. About a fifth of the library was added after this comparison: most of its magnets, ordered alloys and semimetals, every crystal of over 24 atoms, and those with Pr, Nd or a noble gas.", "properties": {"valence offset": {"bar": "missed, with a mean error in a change of 0.92 eV, against a bar of 0.35 and 1.76 for predicting no change", "least_change_taken_as_resolved": "0.95 eV"}, "conduction offset": {"bar": "missed, with a mean error in a change of 0.70 eV, against a bar of 0.35 and 1.42 for predicting no change", "least_change_taken_as_resolved": "0.95 eV"}}}, "known_limit": "Our DFT code often warns that a k-mesh, which is shifted off Γ, lacks the crystal's symmetry. For 107 bulk crystals with that warning, the HSE06 gaps were within 0.1 eV of VASP's. Its effect on the slabs is untested.", "warnings": ["Only those faces of MgB₇ that have small cells were tried, so it may have one of lower energy.", "Nothing tests how far the two crystals would react in time, or whether this interface could be grown. Other faces, endings or oxygen contents can give very different values."], "caution": "Some of these results are doubtful; see the notes after them.", "substrate": {"formula": "Nb2O5", "space_group": "C2/c", "lattice_lengths_A": [12.77, 4.868, 5.545], "face": "(100)", "cells_in_the_ending": 1, "outer_planes_before_relaxing": "O₂, Nb₂ at 0.8 Å, O₂ at 1.2 Å, O₂ at 2.5 Å", "on_the_relaxed_bare_face": "each element's outermost atom lies at a depth of 0.0 Å for O and 0.8 Å for Nb", "hse06_gap_eV": 4.11, "r2scan_rvv10_gap_without_spin_orbit_coupling_eV": 3.09, "spin_orbit_coupling_included": true, "bare_ionisation_energy_eV": 8.85, "bare_electron_affinity_eV": 4.74}, "film": {"formula": "MgB7", "space_group": "Imma", "lattice_lengths_A": [5.954, 10.416, 8.092], "face": "(011)", "cells_in_the_ending": 1, "outer_planes_before_relaxing": "MgB₅, B₄ at 1.1 Å, B at 1.3 Å, B at 2.0 Å", "on_the_relaxed_bare_face": "each element's outermost atom lies at a depth of 0.0 Å for B and 0.2 Å for Mg", "note": "The lattice lengths are the unstrained crystal's, and the bare levels the strained film's.", "hse06_gap_eV": 2.15, "r2scan_rvv10_gap_without_spin_orbit_coupling_eV": 1.67, "spin_orbit_coupling_included": false, "bare_ionisation_energy_eV": 6.07, "bare_electron_affinity_eV": 3.91}, "fit": "2 cells of MgB₇(011) on 3 of Nb₂O₅(100), with [11-1] along [011], in 81.0 Å² and 318 atoms; the film is strained by +2.3% and +0.8% in the plane and −0.5% along its normal", "values": {"valence_offset_eV": 2.52, "conduction_offset_eV": 0.57, "work_of_separation_J_per_m2": 1.94, "shortest_distance_across_A": 1.45, "interface_dipole_eV": -0.26, "alignment": "staggered (type II), with the lower conduction edge in Nb₂O₅ and the higher valence edge in MgB₇"}, "standard_errors": {}, "definitions": {"valence_offset_eV": "The film's valence edge less the substrate's.", "conduction_offset_eV": "The film's conduction edge less the substrate's.", "work_of_separation_J_per_m2": "The energy to part the interface into two relaxed slabs, with the film still strained.", "shortest_distance_across_A": "The shortest distance between an atom of the substrate and one of the film.", "interface_dipole_eV": "How far joining raises the film's levels against the substrate's, from where a common vacuum level puts them."}, "search": ["the learned potential PET-MAD, with D3's dispersion, relaxed 32 placings, and has a work of separation of 2.06 J/m² for this one", "Nb₂O₅ ends, before relaxing and in one cell of its face, in O₂, Nb₂ at 0.8 Å, O₂ at 1.2 Å, O₂ at 2.5 Å", "MgB₇ ends, before relaxing and in one cell of its face, in MgB₅, B₄ at 1.1 Å, B at 1.3 Å, B at 2.0 Å"], "other_endings": [], "bonding": "shortest distance across 1.45 Å (B–O, the film's atom first); contacts within 1.17 times their covalent radii and 0.7 Å of both atoms' shortest: B–O 6.2 per nm² at 1.45–1.56 Å, Mg–O 4.9 per nm² at 1.96–2.08 Å, B–Nb 6.2 per nm² at 2.28–2.70 Å", "structure": {"cell_A": [[4.868, 5.545, 0.0], [-9.736, 5.545, 0.0], [0.0, 0.0, 50.4]], "symbols": "O O Nb Nb O O O O O O Nb Nb O O O O Nb Nb O O O O O O Nb Nb O O O O Nb Nb O O O O O O Nb Nb O O O O Nb Nb O O O O O O Nb Nb O O O O Nb Nb O O O O O O Nb Nb O O O O Nb Nb O O O O O O Nb Nb O O O O Nb Nb O O O O O O Nb Nb O O O O Nb Nb O O O O O O Nb Nb O O O O Nb Nb O O O O O O Nb Nb O O B B Mg B B B B B B B B B B B B Mg Mg B B B B B B B B B B B B Mg B B B B Mg B B B B B B B B B B B B Mg Mg B B B B B B B B B B B B Mg B B B B Mg B B B B B B B B B B B B Mg Mg B B B B B B B B B B B B Mg B B B B Mg B B B B B B B B B B B B Mg Mg B B B B B B B B B B B B Mg B B B B Mg B B B B B B B B B B B B Mg Mg B B B B B B B B B B B B Mg B B B B Mg B B B B B B B B B B B B Mg Mg B B B B B B B B B B B B Mg B B", "substrate_atoms": 126, "positions_from_the_learned_potential_A": [[-4.73, 10.67, 6.88], [-0.14, 7.89, 6.88], [-3.79, 9.08, 7.68], [-1.09, 6.31, 7.68], [-2.54, 7.67, 7.66], [-7.2, 4.9, 7.66], [-0.51, 6.41, 9.47], [-4.36, 9.19, 9.47], [-2.15, 8.32, 10.8], [-7.58, 5.55, 10.8], [-1.18, 6.86, 11.2], [-3.68, 9.64, 11.21], [-5.22, 4.97, 12.01], [-4.52, 7.74, 12.01], [-2.08, 6.69, 13.1], [-2.79, 9.46, 13.1], [-6.13, 4.81, 13.92], [-3.61, 7.58, 13.92], [-5.14, 3.34, 14.3], [-4.59, 6.12, 14.3], [-2.92, 8.04, 15.64], [-6.82, 5.27, 15.64], [-4.59, 9.97, 16.98], [-0.28, 7.2, 16.98], [-3.61, 8.51, 17.36], [-1.26, 5.74, 17.36], [-2.79, 6.63, 18.18], [-2.08, 9.4, 18.18], [-4.52, 8.32, 19.27], [-0.36, 5.59, 19.31], [-3.66, 6.44, 19.99], [-6.08, 3.68, 20.09], [-7.56, 5.0, 20.51], [-2.17, 7.77, 20.54], [-5.47, 4.07, 21.97], [-4.38, 6.91, 21.81], [-2.15, 6.0, 23.44], [-2.78, 8.76, 23.82], [-5.98, 4.26, 23.73], [-3.66, 7.07, 23.46], [-0.37, 7.92, 24.3], [-4.71, 10.95, 24.22], [0.14, 5.12, 6.88], [-5.01, 7.89, 6.88], [1.08, 3.54, 7.68], [-5.95, 6.31, 7.68], [-7.41, 7.67, 7.66], [2.54, 4.9, 7.66], [-5.38, 6.41, 9.47], [0.51, 3.64, 9.47], [-7.02, 8.32, 10.8], [2.15, 5.55, 10.8], [-6.05, 6.86, 11.2], [1.18, 4.09, 11.21], [-5.22, 10.52, 12.01], [0.35, 2.2, 12.01], [-6.95, 6.69, 13.1], [2.08, 3.91, 13.1], [3.61, 4.81, 13.92], [1.26, 2.03, 13.92], [-5.14, 8.89, 14.3], [0.28, 0.57, 14.3], [1.95, 2.5, 15.64], [2.92, 5.27, 15.64], [0.28, 4.43, 16.98], [-5.14, 7.2, 16.98], [1.26, 2.97, 17.36], [-6.13, 5.74, 17.36], [-7.65, 6.63, 18.18], [2.79, 3.86, 18.18], [0.35, 2.79, 19.29], [-5.21, 5.56, 19.31], [-8.56, 6.44, 20.09], [-6.1, 9.22, 19.98], [2.18, 5.0, 20.5], [-7.01, 7.76, 20.48], [-5.22, 9.61, 21.72], [0.53, 1.37, 21.84], [-7.03, 5.86, 23.32], [2.21, 3.16, 23.31], [3.66, 4.4, 23.29], [1.3, 1.5, 23.58], [-5.18, 8.27, 24.51], [0.0, 5.37, 24.9], [-4.73, 5.12, 6.88], [-0.14, 2.35, 6.88], [-3.79, 3.54, 7.68], [-1.09, 0.77, 7.68], [-2.54, 2.12, 7.66], [-2.33, 4.9, 7.66], [-0.51, 0.87, 9.47], [-4.36, 3.64, 9.47], [-2.15, 2.78, 10.8], [-2.72, 5.55, 10.8], [-1.18, 1.32, 11.2], [-3.68, 4.09, 11.21], [-0.35, 4.97, 12.01], [0.35, 7.74, 12.01], [2.79, 6.69, 13.1], [-2.79, 3.91, 13.1], [-1.26, 4.81, 13.92], [1.26, 7.58, 13.92], [-0.28, 3.34, 14.3], [0.28, 6.12, 14.3], [-2.92, 2.5, 15.64], [-1.95, 5.27, 15.64], [-4.59, 4.43, 16.98], [-0.28, 1.66, 16.98], [-3.61, 2.97, 17.36], [3.61, 5.74, 17.36], [2.08, 6.63, 18.18], [-2.08, 3.86, 18.18], [-4.53, 2.8, 19.33], [4.53, 5.57, 19.29], [1.15, 6.48, 20.19], [-1.2, 3.68, 19.98], [-2.71, 5.0, 20.52], [-2.15, 2.25, 20.5], [-0.38, 4.2, 21.77], [0.54, 6.88, 21.92], [2.67, 5.95, 23.07], [-2.73, 3.4, 23.27], [-1.08, 4.32, 23.43], [1.45, 7.27, 23.71], [-0.33, 2.76, 24.25], [-4.6, 5.64, 24.43], [1.41, 5.95, 43.51], [0.72, 7.53, 43.52], [-1.04, 5.9, 43.38], [-2.77, 3.2, 43.48], [3.28, 6.2, 43.48], [-1.24, 2.34, 43.25], [4.03, 4.75, 42.95], [-2.71, 1.68, 42.62], [1.9, 2.78, 42.57], [1.15, 4.47, 42.57], [0.1, 2.98, 42.35], [2.69, 4.14, 41.74], [1.09, 1.81, 41.3], [-0.09, 4.5, 41.3], [-1.44, 5.59, 41.18], [-2.34, 3.54, 41.2], [-1.11, 0.72, 41.18], [1.69, 7.02, 40.86], [1.49, 5.23, 40.9], [0.25, 8.06, 40.9], [-0.16, 2.85, 40.5], [2.45, 4.03, 39.91], [0.64, 4.23, 39.65], [1.4, 2.53, 39.64], [-2.07, 5.31, 39.58], [-1.61, 2.2, 39.6], [3.69, 4.61, 38.84], [-2.03, 3.71, 38.72], [-0.78, 0.88, 38.72], [1.33, 6.87, 38.64], [-1.39, 6.64, 38.58], [-0.63, 4.92, 38.57], [-3.09, 3.83, 37.3], [3.46, 5.55, 37.31], [1.48, 3.63, 37.23], [-0.02, 1.22, 37.16], [-1.26, 4.05, 37.15], [-0.87, 5.86, 37.04], [-0.47, 2.7, 36.31], [-2.42, 5.16, 36.29], [2.2, 6.24, 36.21], [-3.43, 2.41, 36.21], [0.4, 6.45, 35.99], [-1.89, 2.07, 35.35], [1.35, 5.24, 34.99], [0.16, 7.96, 34.98], [1.16, 3.46, 34.94], [0.34, 1.42, 34.76], [-0.88, 4.19, 34.76], [-2.93, 4.92, 34.58], [-3.11, 3.14, 34.54], [2.94, 5.96, 34.55], [0.13, 6.31, 34.17], [-2.17, 1.93, 33.54], [0.91, 7.69, 33.31], [1.67, 5.97, 33.31], [0.66, 3.23, 33.24], [-1.3, 5.68, 33.21], [-0.89, 2.53, 32.49], [0.69, 1.62, 32.37], [-0.5, 4.33, 32.37], [4.05, 4.78, 32.29], [1.33, 4.55, 32.22], [2.09, 2.84, 32.22], [-0.37, 1.74, 30.94], [-1.12, 3.46, 30.95], [1.77, 7.09, 30.87], [0.27, 4.68, 30.8], [1.46, 1.96, 30.8], [1.85, 3.77, 30.68], [-0.16, 6.2, 29.9], [0.32, 3.07, 29.95], [-2.39, 4.14, 29.89], [4.12, 5.86, 29.91], [3.09, 4.36, 29.65], [-1.6, 5.52, 29.01], [-3.24, 3.13, 28.68], [2.81, 5.88, 28.67], [1.33, 6.9, 28.65], [0.58, 4.83, 28.33], [-0.72, 7.65, 28.24], [-0.29, 2.8, 28.35], [-0.46, 1.06, 28.28], [-1.64, 3.86, 28.25], [2.82, 4.26, 27.84], [-1.87, 5.35, 27.16], [3.57, 5.65, 27.02], [-2.85, 3.83, 27.02], [0.91, 6.69, 26.86], [1.58, 3.63, 26.64], [-0.52, 5.94, 26.21], [1.16, 5.14, 25.91], [-0.0, 7.98, 25.76], [-0.62, 2.31, 26.12], [-3.1, 2.42, 26.02], [2.37, 6.4, 25.95], [-5.9, 5.95, 43.51], [-6.58, 7.53, 43.52], [-8.34, 5.9, 43.38], [-5.2, 8.74, 43.48], [-4.02, 6.2, 43.48], [-3.68, 7.88, 43.25], [-3.28, 4.75, 42.95], [-5.14, 7.22, 42.62], [-0.54, 8.32, 42.57], [-6.15, 4.47, 42.57], [-2.33, 8.52, 42.35], [-4.61, 4.14, 41.74], [-1.34, 7.35, 41.3], [-7.39, 4.5, 41.3], [-8.74, 5.59, 41.18], [-4.77, 9.08, 41.2], [-3.55, 6.26, 41.18], [-5.61, 7.02, 40.86], [-5.81, 5.23, 40.9], [-7.05, 8.06, 40.9], [-2.59, 8.4, 40.5], [-4.86, 4.03, 39.91], [-6.66, 4.23, 39.65], [-1.04, 8.07, 39.64], [-4.5, 10.86, 39.58], [-4.04, 7.74, 39.6], [-3.61, 4.61, 38.84], [-4.47, 9.25, 38.72], [-3.22, 6.42, 38.72], [-5.98, 6.87, 38.64], [-8.7, 6.64, 38.58], [-7.94, 4.92, 38.57], [-5.52, 9.38, 37.3], [-3.84, 5.55, 37.31], [-5.82, 3.63, 37.23], [-2.45, 6.77, 37.16], [-3.7, 9.6, 37.15], [-8.17, 5.86, 37.04], [-2.9, 8.25, 36.31], [-4.85, 10.7, 36.29], [-5.1, 6.24, 36.21], [-5.87, 7.96, 36.21], [-6.9, 6.45, 35.99], [-4.32, 7.61, 35.35], [-5.95, 5.24, 34.99], [-7.14, 7.96, 34.98], [-1.27, 9.0, 34.94], [-2.1, 6.96, 34.76], [-3.32, 9.74, 34.76], [-5.36, 10.47, 34.58], [-5.55, 8.69, 34.54], [-4.36, 5.96, 34.55], [-7.18, 6.31, 34.17], [-4.6, 7.48, 33.54], [-6.39, 7.69, 33.31], [-5.63, 5.97, 33.31], [-1.77, 8.77, 33.24], [-8.6, 5.68, 33.21], [-3.32, 8.07, 32.49], [-1.75, 7.17, 32.37], [-2.93, 9.88, 32.37], [-3.26, 4.78, 32.29], [-5.98, 4.55, 32.22], [-0.35, 8.38, 32.22], [-2.8, 7.29, 30.94], [-3.56, 9.0, 30.95], [-5.54, 7.09, 30.87], [-7.03, 4.68, 30.8], [-0.98, 7.51, 30.8], [-5.45, 3.77, 30.68], [-7.47, 6.18, 29.92], [-2.12, 8.62, 29.94], [-4.85, 9.69, 29.89], [-3.15, 5.86, 29.86], [-4.18, 4.35, 29.66], [-8.92, 5.53, 29.04], [-5.69, 8.7, 28.64], [-4.43, 5.85, 28.61], [-5.85, 6.9, 28.56], [-6.69, 4.82, 28.36], [1.82, 2.11, 28.33], [-2.89, 8.28, 28.38], [-2.86, 6.55, 28.16], [-4.14, 9.43, 28.22], [-4.4, 4.2, 27.87], [-9.25, 5.44, 27.26], [-3.66, 5.48, 26.99], [-5.44, 9.49, 27.01], [-6.31, 6.67, 26.75], [-5.63, 3.79, 26.58], [-7.93, 6.08, 26.28], [-6.57, 5.06, 26.07], [-7.59, 7.68, 25.99], [-3.78, 9.6, 25.35], [-5.87, 8.23, 25.83], [-4.95, 5.66, 25.88]], "relaxed_positions_A": [[-4.73, 10.67, 6.88], [-0.14, 7.89, 6.88], [-3.79, 9.08, 7.68], [-1.09, 6.31, 7.68], [-2.54, 7.67, 7.66], [-7.2, 4.9, 7.66], [-0.51, 6.41, 9.47], [-4.36, 9.19, 9.47], [-2.15, 8.32, 10.8], [-7.58, 5.55, 10.8], [-1.18, 6.86, 11.2], [-3.68, 9.64, 11.21], [-5.22, 4.97, 12.01], [-4.52, 7.74, 12.01], [-2.08, 6.69, 13.1], [-2.79, 9.46, 13.1], [-6.13, 4.81, 13.92], [-3.61, 7.58, 13.92], [-5.14, 3.34, 14.3], [-4.59, 6.12, 14.3], [-2.92, 8.04, 15.64], [-6.82, 5.27, 15.64], [-4.59, 9.97, 16.98], [-0.28, 7.2, 16.98], [-3.61, 8.51, 17.36], [-1.26, 5.74, 17.36], [-2.79, 6.63, 18.18], [-2.08, 9.4, 18.18], [-4.54, 8.33, 19.25], [-0.37, 5.58, 19.27], [-3.65, 6.48, 20.0], [-6.0, 3.73, 20.27], [-7.57, 5.0, 20.49], [-2.18, 7.8, 20.55], [-5.5, 4.11, 22.01], [-4.41, 6.96, 21.77], [-2.19, 5.98, 23.41], [-2.79, 8.78, 23.84], [-5.93, 4.24, 24.04], [-3.64, 7.12, 23.41], [-0.44, 7.85, 24.3], [-4.72, 11.0, 24.2], [0.14, 5.12, 6.88], [-5.01, 7.89, 6.88], [1.08, 3.54, 7.68], [-5.95, 6.31, 7.68], [-7.41, 7.67, 7.66], [2.54, 4.9, 7.66], [-5.38, 6.41, 9.47], [0.51, 3.64, 9.47], [-7.02, 8.32, 10.8], [2.15, 5.55, 10.8], [-6.05, 6.86, 11.2], [1.18, 4.09, 11.21], [-5.22, 10.52, 12.01], [0.35, 2.2, 12.01], [-6.95, 6.69, 13.1], [2.08, 3.91, 13.1], [3.61, 4.81, 13.92], [1.26, 2.03, 13.92], [-5.14, 8.89, 14.3], [0.28, 0.57, 14.3], [1.95, 2.5, 15.64], [2.92, 5.27, 15.64], [0.28, 4.43, 16.98], [-5.14, 7.2, 16.98], [1.26, 2.97, 17.36], [-6.13, 5.74, 17.36], [-7.65, 6.63, 18.18], [2.79, 3.86, 18.18], [0.35, 2.8, 19.26], [-5.21, 5.56, 19.31], [-8.57, 6.44, 20.07], [-6.11, 9.24, 20.01], [2.19, 5.0, 20.48], [-7.04, 7.77, 20.48], [-5.24, 9.63, 21.73], [0.48, 1.35, 21.79], [-7.03, 5.9, 23.37], [2.19, 3.2, 23.33], [3.63, 4.48, 23.3], [1.33, 1.51, 23.52], [-5.21, 8.35, 24.51], [-0.09, 5.39, 24.9], [-4.73, 5.12, 6.88], [-0.14, 2.35, 6.88], [-3.79, 3.54, 7.68], [-1.09, 0.77, 7.68], [-2.54, 2.12, 7.66], [-2.33, 4.9, 7.66], [-0.51, 0.87, 9.47], [-4.36, 3.64, 9.47], [-2.15, 2.78, 10.8], [-2.72, 5.55, 10.8], [-1.18, 1.32, 11.2], [-3.68, 4.09, 11.21], [-0.35, 4.97, 12.01], [0.35, 7.74, 12.01], [2.79, 6.69, 13.1], [-2.79, 3.91, 13.1], [-1.26, 4.81, 13.92], [1.26, 7.58, 13.92], [-0.28, 3.34, 14.3], [0.28, 6.12, 14.3], [-2.92, 2.5, 15.64], [-1.95, 5.27, 15.64], [-4.59, 4.43, 16.98], [-0.28, 1.66, 16.98], [-3.61, 2.97, 17.36], [3.61, 5.74, 17.36], [2.08, 6.63, 18.18], [-2.08, 3.86, 18.18], [-4.51, 2.81, 19.33], [4.52, 5.57, 19.25], [1.12, 6.51, 20.2], [-1.18, 3.7, 20.01], [-2.71, 5.02, 20.5], [-2.14, 2.26, 20.48], [-0.41, 4.2, 21.78], [0.51, 6.89, 21.86], [2.63, 5.97, 23.0], [-2.78, 3.36, 23.21], [-1.15, 4.27, 23.44], [1.41, 7.24, 23.84], [-0.34, 2.76, 24.25], [-4.62, 5.83, 24.47], [1.35, 5.96, 43.52], [0.67, 7.54, 43.54], [-1.09, 5.92, 43.4], [-2.82, 3.21, 43.49], [3.23, 6.21, 43.49], [-1.29, 2.36, 43.26], [3.97, 4.76, 42.96], [-2.76, 1.69, 42.63], [1.85, 2.79, 42.58], [1.1, 4.48, 42.58], [0.05, 3.0, 42.36], [2.64, 4.15, 41.75], [1.04, 1.82, 41.31], [-0.14, 4.51, 41.31], [-1.49, 5.61, 41.19], [-2.39, 3.56, 41.21], [-1.17, 0.73, 41.19], [1.64, 7.03, 40.87], [1.44, 5.24, 40.91], [0.2, 8.07, 40.91], [-0.21, 2.87, 40.51], [2.39, 4.05, 39.92], [0.59, 4.25, 39.66], [1.35, 2.55, 39.65], [-2.12, 5.33, 39.59], [-1.66, 2.21, 39.61], [3.64, 4.63, 38.85], [-2.08, 3.72, 38.73], [-0.83, 0.89, 38.73], [1.27, 6.89, 38.66], [-1.45, 6.66, 38.59], [-0.69, 4.94, 38.58], [-3.14, 3.85, 37.31], [3.41, 5.56, 37.32], [1.43, 3.65, 37.24], [-0.07, 1.24, 37.17], [-1.31, 4.07, 37.16], [-0.92, 5.87, 37.05], [-0.52, 2.72, 36.32], [-2.47, 5.17, 36.3], [2.15, 6.25, 36.23], [-3.49, 2.43, 36.22], [0.35, 6.47, 36.0], [-1.94, 2.09, 35.36], [1.3, 5.26, 35.0], [0.11, 7.98, 34.99], [1.11, 3.48, 34.95], [0.29, 1.44, 34.77], [-0.93, 4.21, 34.77], [-2.98, 4.94, 34.59], [-3.17, 3.16, 34.55], [2.89, 5.98, 34.56], [0.07, 6.33, 34.18], [-2.22, 1.95, 33.55], [0.86, 7.71, 33.32], [1.62, 5.99, 33.32], [0.61, 3.24, 33.25], [-1.35, 5.7, 33.22], [-0.94, 2.54, 32.5], [0.64, 1.64, 32.38], [-0.55, 4.35, 32.38], [4.0, 4.8, 32.3], [1.28, 4.57, 32.23], [2.03, 2.85, 32.23], [-0.42, 1.76, 30.95], [-1.17, 3.47, 30.96], [1.71, 7.1, 30.88], [0.22, 4.7, 30.81], [1.41, 1.98, 30.81], [1.8, 3.79, 30.69], [-0.24, 6.2, 29.93], [0.27, 3.09, 29.96], [-2.45, 4.15, 29.9], [4.07, 5.88, 29.89], [3.05, 4.37, 29.65], [-1.65, 5.54, 29.03], [-3.28, 3.14, 28.68], [2.77, 5.9, 28.65], [1.32, 6.93, 28.62], [0.51, 4.87, 28.33], [-0.74, 7.64, 28.24], [-0.35, 2.81, 28.36], [-0.51, 1.07, 28.26], [-1.69, 3.88, 28.26], [2.77, 4.28, 27.83], [-1.92, 5.39, 27.19], [3.53, 5.66, 27.01], [-2.91, 3.87, 27.02], [0.92, 6.71, 26.84], [1.52, 3.67, 26.68], [-0.58, 6.0, 26.2], [1.1, 5.15, 25.9], [-0.12, 7.96, 25.75], [-0.57, 2.3, 26.13], [-3.14, 2.48, 25.97], [2.36, 6.4, 25.89], [-5.95, 5.96, 43.52], [-6.63, 7.54, 43.54], [-8.39, 5.92, 43.4], [-5.25, 8.76, 43.49], [-4.08, 6.21, 43.49], [-3.73, 7.9, 43.26], [-3.33, 4.76, 42.96], [-5.2, 7.24, 42.63], [-0.59, 8.34, 42.58], [-6.2, 4.48, 42.58], [-2.38, 8.54, 42.36], [-4.66, 4.15, 41.75], [-1.39, 7.37, 41.31], [-7.45, 4.51, 41.31], [-8.79, 5.61, 41.19], [-4.83, 9.1, 41.21], [-3.6, 6.28, 41.19], [-5.66, 7.03, 40.87], [-5.87, 5.24, 40.91], [-7.1, 8.07, 40.91], [-2.64, 8.41, 40.51], [-4.91, 4.05, 39.92], [-6.71, 4.25, 39.66], [-1.09, 8.09, 39.65], [-4.55, 10.87, 39.59], [-4.09, 7.76, 39.61], [-3.66, 4.63, 38.85], [-4.52, 9.27, 38.73], [-3.27, 6.44, 38.73], [-6.03, 6.89, 38.66], [-8.75, 6.66, 38.59], [-7.99, 4.94, 38.58], [-5.57, 9.39, 37.31], [-3.9, 5.56, 37.32], [-5.88, 3.65, 37.24], [-2.5, 6.78, 37.17], [-3.75, 9.61, 37.16], [-8.23, 5.87, 37.05], [-2.95, 8.26, 36.32], [-4.91, 10.72, 36.3], [-5.16, 6.25, 36.23], [-5.92, 7.98, 36.22], [-6.95, 6.47, 36.0], [-4.37, 7.63, 35.36], [-6.0, 5.26, 35.0], [-7.19, 7.98, 34.99], [-1.32, 9.02, 34.95], [-2.15, 6.98, 34.77], [-3.37, 9.75, 34.77], [-5.41, 10.48, 34.59], [-5.6, 8.7, 34.55], [-4.41, 5.98, 34.56], [-7.23, 6.33, 34.18], [-4.65, 7.49, 33.55], [-6.45, 7.71, 33.32], [-5.68, 5.99, 33.32], [-1.82, 8.79, 33.25], [-8.65, 5.7, 33.22], [-3.37, 8.09, 32.5], [-1.8, 7.18, 32.38], [-2.98, 9.89, 32.38], [-3.31, 4.8, 32.3], [-6.03, 4.57, 32.23], [-0.4, 8.4, 32.23], [-2.85, 7.3, 30.95], [-3.61, 9.02, 30.96], [-5.59, 7.1, 30.88], [-7.08, 4.7, 30.81], [-1.03, 7.52, 30.81], [-5.5, 3.79, 30.69], [-7.56, 6.18, 29.94], [-2.15, 8.64, 29.95], [-4.89, 9.71, 29.88], [-3.2, 5.87, 29.88], [-4.24, 4.37, 29.66], [-8.97, 5.55, 29.03], [-5.73, 8.72, 28.62], [-4.47, 5.87, 28.63], [-5.87, 6.94, 28.53], [-6.73, 4.85, 28.38], [1.77, 2.13, 28.35], [-2.91, 8.3, 28.39], [-2.91, 6.57, 28.18], [-4.17, 9.46, 28.21], [-4.44, 4.21, 27.85], [-9.28, 5.46, 27.25], [-3.71, 5.51, 27.0], [-5.47, 9.52, 27.01], [-6.33, 6.72, 26.75], [-5.7, 3.78, 26.58], [-7.97, 6.15, 26.26], [-6.6, 5.11, 26.03], [-7.62, 7.73, 26.0], [-3.8, 9.65, 25.33], [-5.86, 8.27, 25.8], [-4.95, 5.82, 25.87]], "largest_force_eV_per_A": 0.071}, "notes_on_the_results": {"warnings": ["Alone, the slab of Nb₂O₅ has states deep in its gap, as a face that isn't fully reconstructed does. Its bare levels, the dipole and the work may therefore be far from a real surface's, and so may the line-up where the crystals hardly bond.", "The slab of MgB₇ carries a field, by which its levels are put 0.20 eV lower at the interface than in its middle. The values are less sure for that.", "Alone, the slab of MgB₇ has states deep in its gap, as a face that isn't fully reconstructed does. Its bare levels, the dipole and the work may therefore be far from a real surface's, and so may the line-up where the crystals hardly bond.", "The joined cell has next to no gap in r²SCAN, so the offsets depend on how the states there are filled.", "The joined cell has rearranged, moving an atom of Mg in MgB₇ by 1.7 Å, and another search could end elsewhere.", "The crystals have begun to react or mix, and the values include that. These atoms have lost at least half of their shortest bonds to their own crystal, and are bonded to the other: 1 O of Nb₂O₅ (from Nb to B)."]}, "run_times": ["structure search with the learned potential PET-MAD and D3 (318 atoms): 2,042 s on 16 vCPUs (AMD EPYC).", "r²SCAN+rVV10 potentials and edges of a bulk crystal in our DFT code, 2 runs (14 to 32 atoms): 8 to 11 s each on 16 vCPUs (Intel Xeon).", "HSE06 band edges of a bulk crystal in our DFT code, 2 runs (14 to 32 atoms): 19 to 22 s each on 16 vCPUs (Intel Xeon).", "r²SCAN+rVV10 relaxation of a slab in our DFT code, 3 runs (126 to 318 atoms): 82 to 2,166 s each on 16 vCPUs (AMD EPYC, Intel Xeon).", "r²SCAN+rVV10 single point of a slab in our DFT code, 3 runs (126 to 318 atoms): 66 to 454 s each on 16 vCPUs (Intel Xeon)."]}